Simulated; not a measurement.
{"formula": "Ba6AsPo2I3", "space_group": "C2/m", "property": "orbital make-up of the electronic states", "method": {"name": "r²SCAN+rVV10, with Löwdin's projections of the states", "program": "our DFT code", "known_error": "In our tests on 61 crystals, our DFT code and VASP agreed within 0.05 eV on a centre and 1 point on a share nine times in ten, but another choice of orbitals often changes a share by 10 to 60% of itself, and typically moves a centre by 0.1 eV, or by 0.3 for an early metal's d and 0.7 for a metal's p."}, "notes": ["Our DFT code projects the states on free atoms' orbitals, made orthogonal by Löwdin's method, and our own script averages over energy, so counts and shares are approximate.", "A shell's centre is the mean energy of the middle 80% of its filled states, over all its element's atoms, and its marks are the means around their 10% and 90% points. Its count includes its share of the bonds, so a formally empty shell has one too.", "Energies are from the Fermi level, and states are counted down to −17 eV. A shell may have gaps between its marks, so its centre is a mean and needn't be a level. Weight in a distant band can pull a mark far out, and the centre too.", "Densities of states are of both spins, and are converged to about 5%, except beside narrow peaks and in dips. Those at the Fermi level are averaged over about 0.1 eV, so beside a steep edge they take in its tail.", "The rest of the states lies in shells that aren't named, such as most elements' outer s, or in no orbital, as between the atoms. Most metals' empty p shells aren't projected on, so their neighbours' counts and shares take in part of that weight.", "The empty d shell of Ba is projected on for the shares, and not for the counts.", "The d shell of Ba is wide enough to take in part of the neighbours' states, so its weight at the Fermi level can be too high.", "These states are calculated without spin–orbit coupling, which would split Ba 5p, I 5p and Po 6p.", "The remaining notes are on the crystal's structure and ground state.", "Nearly all the compounds of Po from which the hull is built are copies of like elements' compounds, so a missing competing phase is likelier than usual."], "structure": {"cell": {"a": 8.609, "b": 14.875, "c": 8.498, "beta": 109.66}, "sites": [["Ba", "4i", 0.2337, 0, 0.7679], ["Ba", "8j", 0.2314, 0.1562, 0.2271], ["As", "2a", 0, 0, 0], ["Po", "4g", 0, 0.3345, 0], ["I", "2d", 0, 0.5, 0.5], ["I", "4h", 0, 0.1743, 0.5]], "relaxed_in": "r²SCAN+rVV10", "starting_structure": "a guess, made by putting other elements into another crystal's structure, with its cell estimated from like compounds, by learned potentials and a fit to DFT's volumes"}, "values": {"filled_shells": {"Ba 5p": {"electrons_per_atom": 6.0, "centre_eV": -15.0, "lower_mark_eV": -15.5, "upper_mark_eV": -14.5}, "As 4s": {"electrons_per_atom": 1.8, "centre_eV": -10.22, "lower_mark_eV": -11.3, "upper_mark_eV": -10.2}, "As 4p": {"electrons_per_atom": 5.0, "centre_eV": -2.28, "lower_mark_eV": -2.7, "upper_mark_eV": -2.2}, "Po 6p": {"electrons_per_atom": 5.4, "centre_eV": -3.39, "lower_mark_eV": -3.9, "upper_mark_eV": -3.1}, "I 5p": {"electrons_per_atom": 5.7, "centre_eV": -5.54, "lower_mark_eV": -5.9, "upper_mark_eV": -5.2}}, "states_at_the_fermi_level_per_eV_per_atom": 0.4, "mean_states_per_eV_per_atom_in_ranges_from_the_fermi_level": {"−1.5 to 0 eV": 0.11, "−0.3 to 0 eV": 0.32, "0 to 0.3 eV": 0.54, "0 to 1.5 eV": 0.75}, "shares_at_the_fermi_level_percent": {"Ba 5d": 88, "I 5p": 2, "Po 6p": 2, "As 4p": 1, "the rest": 7}, "states_at_the_fermi_level_per_eV_per_atom_of_its_element": {"Ba 5d": 0.71, "As 4s": 0.002, "As 4p": 0.046, "Po 6p": 0.039, "I 5p": 0.032}}, "ground_state": {"method": "r²SCAN+rVV10", "program": "our DFT code", "energy_above_hull_meV_per_atom": 2, "magnetic_order": "none"}, "notes_on_the_results": {"notes": ["Within 1.5 eV of the Fermi level the density of states, per eV and atom and averaged over about 0.1 eV, is highest (1.02) at +1.30 eV. Unaveraged, it is under 0.002, as in a gap or a very light band, from about −2.20 to −0.75 eV."]}, "run_times": {"this_property": ["Our DFT code, r²SCAN+rVV10 single point with density of states, 2 runs (12 atoms, 5×5×5 k-mesh, 648-point k-mesh for the density of states): 1.9 to 2.5 min each on 16 vCPUs (Intel Xeon).", "Of these, the runs added for the analysis of the shells (methods run: r²SCAN+rVV10) used 39 vCPU-minutes.", "Of these, the runs added for the analysis of the Fermi level (methods run: r²SCAN+rVV10) used 31 vCPU-minutes.", "A calculation may also rest on runs that weren't added for it."]}}